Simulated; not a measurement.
{"property": "ideal tensile strength", "host": "GaAs", "host_structure": "zinc-blende", "load": "tension along [1 1 1]", "guest": "Se on 1 of 8 As sites", "cell": "Ga8As7Se", "series": ["The ideal strength of zinc-blende GaAs in tension along [1 1 1], with a guest on 1 of 8 As sites", "The ideal strength of zinc-blende GaAs in tension along [1 1 1], by its share of Se on As sites"], "definition": "The crystal is stretched along [1 1 1], which is z, with its atoms and the other five stresses relaxed. The x axis is along [1 -1 0]. The guests form an ordered, neutral superlattice, whether or not so much would dissolve. Its planes of guests can set the peak, so a random solution's strength may be quite different. The ideal strength is the first peak of the true stress against the engineering strain, along a path that keeps the cell's periodicity and the symmetry that the load leaves. It is an upper bound for a crystal with no defects, and real ones usually fail far below it.", "method": "r²SCAN, PBEsol and RPBE each relaxed the crystal and followed its own path, in VASP 6.6.1 (a patched build), in a cell of 16 atoms with 216 k-points and Gaussian smearing of 0.1 eV. All values are from plane waves to 600 eV and the PAW datasets Ga_h, As_d and Se_GW. Stresses were corrected for the basis's Pulay stress. An optimiser of ours relaxed whatever the load's symmetry leaves free, until what was left should change the stress by about 1% or 0.02 GPa, though a point, even the peak, can be some 6% high where the crystal is about to give way. The highest point was then nudged, within that symmetry, and relaxed again more tightly. A fall of under 2% or 0.1 GPa isn't counted as a peak. The peak is the highest calculated point, so its strain can be off by half a step, and its stress can be about 2% low. HSE06 is a single point at r²SCAN's peak, on 8 k-points. Its stress is the slope of its energy along that path, with r²SCAN's change to the finer mesh added, so it only estimates its own peak. The runs had no spin, and at the highest stress a start from parallel moments found no lower state. With no load, the cell was also relaxed from a shake, which found nothing over 0.015 eV lower. It was then relaxed with each unlike bond of the guest pulled open by 1 Å, and with two open, which found nothing over 0.01 eV lower. The pure host's path, on its own usual k-mesh, was tested near its highest stress, and further back if it was unstable there. The test took the phonons by finite displacements (Phonopy), at the 16 wavevectors of a supercell of 32 atoms with 54 k-points, and long waves in every direction from the elastic constants under that stress. It misses instabilities at other wavevectors, and any that has healed by that strain. Wavevectors are in the conventional cell's reciprocal vectors. Gaps are those on the k-mesh. There is no spin–orbit coupling, zero-point motion or temperature.", "known_errors": "Values of this sort haven't been checked against measurements. In a sample of cases, a finer k-mesh with less smearing moved most peaks by under 1%, but several metals' by up to 7%. Where a curve pauses, the mesh can also decide whether that pause counts as the first peak, and so change the value severalfold. Single points in a second code, our DFT code, on the same structures gave most peak stresses within 2%, and all over 1 GPa within 6%. Where PBEsol's peak was estimated in the same way as HSE06's, as a test, it missed that functional's own by 1% at the median, but by over 10% in a few cases. With free carriers the first slope is less certain than the peak. On the finer mesh with less smearing it rose by 6% with B in Si, though it didn't move with Si in AlN.", "doubts": ["Some of these results are doubtful; see the notes after them."], "peak_stress_GPa": {"r2SCAN": 10.1, "PBEsol": 10.0, "RPBE": 7.21, "HSE06": 9.87}, "agreement": "The methods span 2.89 GPa, or 31% of their mean size.", "strain_at_the_peak_percent": {"r2SCAN": 13.8, "PBEsol": 13.8, "RPBE": 12.5}, "how_the_path_ends": {"r2SCAN, PBEsol and RPBE": "The stress passes through a smooth peak."}, "earlier_instability": "Whether a distortion that the path forbids sets in earlier wasn't tested. In r²SCAN, in the pure host, no tested phonon or long wave is clearly unstable at a strain of 15.0%, where the stress is 100% of its highest.", "pure_host_peak_stress_on_the_same_k_points_GPa": {"r2SCAN": 13.1, "PBEsol": 12.9, "RPBE": 9.57}, "change_from_the_pure_host_percent": {"r2SCAN": -23.4, "PBEsol": -21.8, "RPBE": -24.6}, "agreement_on_the_change": "The methods agree on the sign. They span 2.8 percentage points, or 12% of their mean size.", "unstrained_crystal": {"space_group": "F-43m (216)", "conventional_cell_to_which_the_indices_refer_as_a_mean_over_the_supercell": {"r2SCAN": {"a_ang": 5.715}, "PBEsol": {"a_ang": 5.704}, "RPBE": {"a_ang": 5.863}}, "volume_that_the_guest_adds_good_to_about_1_r2SCAN_ang3": 8.7, "structure_r2SCAN": {"cell_ang": [[-4.041, -2.333, 6.599], [4.041, -2.333, 6.599], [0.0, 4.666, 6.599]], "atoms_ang": ["Ga 0.000 0.000 -0.086", "Ga 0.000 2.414 3.328", "As 0.000 2.323 5.781", "Ga 2.091 -1.207 3.328", "As 2.012 -1.162 5.781", "Ga 2.030 1.172 6.595", "As 2.012 1.162 9.067", "Ga -2.091 -1.207 3.328", "As -2.012 -1.162 5.781", "Ga -2.030 1.172 6.595", "As -2.012 1.162 9.067", "Ga 0.000 -2.344 6.595", "As 0.000 -2.323 9.067", "Ga 0.000 0.000 9.910", "As 0.000 0.000 12.373", "Se 0.000 0.000 2.475"]}}, "path_r2SCAN": {"columns": ["strain_percent", "stress_GPa", "energy_meV_per_atom", "volume_change_percent", "strain_along_x_percent", "strain_along_y_percent", "the_Ga–Se_bond_that_stretches_most_ang", "gap_eV"], "rows": ["0.0 | -0.01 | 0.0 | 0.0 | 0.0 | 0.0 | 2.561 | 0.0", "1.0 | 0.82 | 0.6 | 0.5 | -0.3 | -0.3 | 2.573 | 0.0", "2.5 | 2.22 | 3.9 | 1.3 | -0.6 | -0.6 | 2.6 | 0.0", "5.0 | 4.51 | 15.9 | 2.7 | -1.1 | -1.1 | 2.656 | 0.0", "7.5 | 6.76 | 35.7 | 4.3 | -1.5 | -1.5 | 2.728 | 0.0", "10.0 | 8.63 | 62.8 | 6.1 | -1.8 | -1.8 | 2.826 | 0.0", "12.5 | 9.95 | 95.4 | 8.0 | -2.0 | -2.0 | 2.971 | 0.0", "13.2 | 9.98 | 105.4 | 8.6 | -2.1 | -2.1 | 3.114 | 0.0", "13.8 | 10.1 | 112.7 | 9.0 | -2.1 | -2.1 | 3.173 | 0.0", "14.4 | 9.78 | 121.3 | 9.6 | -2.1 | -2.1 | 3.358 | 0.0", "15.0 | 9.41 | 129.6 | 10.2 | -2.1 | -2.1 | 3.549 | 0.0"]}, "path_PBEsol_strain_percent_and_stress_GPa": "0.0 0.01; 1.0 0.79; 2.5 2.12; 5.0 4.32; 7.5 6.47; 10.0 8.35; 12.5 9.75; 13.8 10.0; 15.0 9.92; 17.5 9.52", "path_RPBE_strain_percent_and_stress_GPa": "0.0 -0.02; 1.0 0.7; 2.5 1.88; 5.0 3.72; 7.5 5.43; 10.0 6.76; 11.2 7.13; 12.1 7.2; 12.5 7.21; 13.1 7.05; 13.8 6.87; 15.0 6.9", "at_the_highest_stress_r2SCAN": {"space_group": "R3m (160)", "stresses_xx_yy_zz_yz_xz_xy_GPa_tension_positive": [0.01, 0.01, 10.1, 0.0, 0.0, 0.0], "bonds_in_the_cell_with_their_lengths_unstrained_and_here_ang": ["1 Ga–Se: 2.56 to 3.17", "3 Ga–As: 2.47 to 2.78", "1 Ga–As: 2.46 to 2.73", "3 Ga–As: 2.45 to 2.68", "6 Ga–As: 2.45 to 2.49", "6 Ga–As: 2.47 to 2.49", "3 Ga–As: 2.46 to 2.47", "3 Ga–As: 2.47 to 2.48", "3 Ga–Se: 2.56 to 2.54", "3 Ga–As: 2.45 to 2.43"], "structure": {"cell_ang": [[-3.957, -2.284, 7.506], [3.957, -2.284, 7.506], [0.0, 4.569, 7.506]], "atoms_ang": ["Ga 0.000 0.000 -0.296", "Ga 0.000 2.347 3.848", "As 0.000 2.235 6.524", "Ga 2.032 -1.173 3.848", "As 1.935 -1.117 6.524", "Ga 2.004 1.157 7.536", "As 1.968 1.136 10.313", "Ga -2.032 -1.173 3.848", "As -1.935 -1.117 6.524", "Ga -2.004 1.157 7.536", "As -1.968 1.136 10.313", "Ga 0.000 -2.314 7.536", "As 0.000 -2.272 10.313", "Ga 0.000 0.000 11.312", "As 0.000 0.000 14.040", "Se 0.000 0.000 2.876"]}}, "gaps_there_on_HSE06's_mesh_eV": {"HSE06": 0.0, "r2SCAN": 0.0}, "notes_on_the_results": {"doubts": ["HSE06's estimate is rough, since on its coarser k-mesh the same estimate of r²SCAN's own stress is 10% off."]}, "run_times": ["r²SCAN relaxation of the crystal, in VASP, 2 runs (2 atoms): 92 to 220 s each on 16 vCPUs (AMD EPYC).", "r²SCAN relaxations of the crystal with its guest, in VASP (16 atoms): 2,666 s on 32 vCPUs (AMD EPYC).", "r²SCAN relaxation of the crystal, in VASP, 2 runs (16 atoms): 6,659 to 17,444 s each on 32 vCPUs (AMD EPYC, Intel Xeon).", "r²SCAN relaxations along the path, in VASP, 7 runs (16 atoms): 1,366 to 2,858 s each on 32 vCPUs (AMD EPYC, Intel Xeon).", "r²SCAN relaxations along the path, in VASP, 3 runs (2 atoms): 482 to 1,261 s each on 16 vCPUs (AMD EPYC).", "r²SCAN phonons and stiffness of the unstrained crystal, in VASP (32 atoms): 3,883 s on 32 vCPUs (AMD EPYC).", "r²SCAN phonons and stiffness of the strained crystal, in VASP (32 atoms): 9,867 s on 32 vCPUs (AMD EPYC).", "r²SCAN single point at the peak, and a trial of moments, in VASP (16 atoms): 1,146 s on 32 vCPUs (AMD EPYC).", "HSE06 single point at the peak, in VASP (16 atoms): 2,499 s on 32 vCPUs (Intel Xeon).", "r²SCAN single point at the peak, in VASP (16 atoms): 287 s on 32 vCPUs (AMD EPYC).", "PBEsol relaxation of the crystal, in VASP (16 atoms): 102 s on 32 vCPUs (AMD EPYC).", "PBEsol relaxations along the path, in VASP, 2 runs (16 atoms): 652 to 1,400 s each on 32 vCPUs (AMD EPYC).", "PBEsol relaxation of the crystal, in VASP (2 atoms): 13 s on 16 vCPUs (AMD EPYC).", "PBEsol relaxations along the path, in VASP (2 atoms): 256 s on 16 vCPUs (AMD EPYC).", "RPBE relaxation of the crystal, in VASP (16 atoms): 195 s on 32 vCPUs (AMD EPYC).", "RPBE relaxations along the path, in VASP, 2 runs (16 atoms): 1,213 to 1,318 s each on 32 vCPUs (AMD EPYC, Intel Xeon).", "RPBE relaxation of the crystal, in VASP (2 atoms): 30 s on 16 vCPUs (AMD EPYC).", "RPBE relaxations along the path, in VASP (2 atoms): 300 s on 16 vCPUs (AMD EPYC)."]}